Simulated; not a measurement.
{"formula": "CaGeO2(OH)2", "space_group": "Cc", "property": "band gap", "method": {"name": "HSE06, without phonons or spin–orbit coupling, but for the values that name the coupling", "program": "dft", "known_error": "In our tests on crystals other than halides to which it gave 4 to 6 eV, HSE06 missed 14 measured band gaps by 0.4 eV on average, nearly always too narrow, and 28 edges of absorption by as much, either way."}, "notes": ["HSE06's band edges were sought on its k-mesh, at points where the ground state's bands lie at or near their edges, and where its own levels pointed to a narrower gap. So a place that symmetry doesn't fix is usually taken from those bands, and is only rough.", "Coordinates of k are in the reciprocal axes of the conventional cell."], "structure": {"cell": {"a": 6.516, "b": 10.146, "c": 5.971, "beta": 122.04}, "sites": [["Ca", "4a", 0, 0.11, 0], ["Ge", "4a", 0.0027, 0.3806, 0.5082], ["O", "4a", 0.0985, 0.2437, 0.3949], ["O", "4a", 0.2152, 0.0698, 0.7662], ["O", "4a", 0.2273, 0.4982, 0.6141], ["O", "4a", 0.4782, 0.1809, 0.2753], ["H", "4a", 0.0761, 0.3855, 0.922], ["H", "4a", 0.1465, 0.1726, 0.5335]], "relaxed_in": "r²SCAN", "starting_structure": "a guess, made by putting other elements into another crystal's structure, and relaxing or resizing it with learned potentials"}, "values": {"band_gap_eV": 5.82, "gap_type": "indirect", "valence_top_at": "near k = (0.43, 0.05, 0)", "conduction_bottom_at": "Γ", "least_direct_gap_eV": 5.86, "least_direct_gap_at": "Γ", "band_gap_with_spin_orbit_eV": 5.82}, "ground_state": {"method": "r²SCAN", "program": "dft", "energy_above_hull_meV_per_atom": 0, "band_gap_eV": 4.66, "magnetic_order": "none"}, "notes_on_the_results": {"notes": ["Spin–orbit coupling doesn't change the gap in r²SCAN on this structure, and so is taken not to change HSE06's."]}, "run_times": {"this_property": ["HSE06 single point with band energies (16 atoms, 36 k-points, bands at 5 k-points): 21 s on 16 vCPUs (Intel Xeon).", "r²SCAN+SOC single point with band energies (16 atoms, 60 k-points, with a search for the band edges over many further k-points): 57 s on 16 vCPUs (Intel Xeon).", "Together these used 21 vCPU-minutes.", "Of these, the runs added for a study of the band edges with spin–orbit coupling (methods run: r²SCAN+SOC) used 15 vCPU-minutes.", "A calculation may also rest on runs that weren't added for it."]}}